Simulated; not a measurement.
{"series": "Core-level shifts of N in α-Al₂O₃", "what_changes": "its site, its partner and the charge", "about": "These values are gathered from the members' own records, and the series may have further members that aren't given here. A pair of members is compared in the methods that have both. The methods disagree on it if two put it in opposite orders, each by more than any stated margin, and it's otherwise too close to tell if one is within that margin. Signs are counted likewise. A percentage is null where the mean size is within the margin. Agreement between methods doesn't show that they're right.", "quantities": [{"quantity": "its N 1s shift, against the line of N_O(-1) in the same crystal, in eV", "methods_and_checks": ["Each is a ΔSCF shift in VASP, with a whole core hole, on r²SCAN's structure in a cell of 190 sites, and is positive for a higher binding energy. A small v is a vacancy. This method missed its lab check: r²SCAN's shifts of hosts' atoms were a mean 56% off those measured for the same bonds at surfaces, at interfaces and in films, mostly too large at charged defects and too small at neutral ones, and its shifts of guests were 89% off. That of Si–H in silicon had the wrong sign, and no metal's line was checked."], "members": [{"member": "C_Al–N_O(-2)", "note": "The N has 1 C at 1.22 Å and 3 Al at 1.91 to 2.10 Å.", "r²SCAN": 2.85, "HSE06": 2.92, "PBEsol": 2.61}, {"member": "C_Al–N_O(0)", "note": "The N has 1 C at 1.29 Å and 3 Al at 1.94 to 2.14 Å.", "r²SCAN": 3.46, "HSE06": 3.4, "PBEsol": 3.26}, {"member": "C_O–N_O(+3)", "note": "The N has 1 C at 1.29 Å and 3 Al at 1.93 to 2.15 Å.", "r²SCAN": 5.48, "HSE06": 5.53, "PBEsol": 5.22}, {"member": "C_O–N_O(-1)", "note": "The N has 3 Al at 1.83 to 1.91 Å and 1 C at 1.85 Å.", "r²SCAN": 1.24, "HSE06": 1.26, "PBEsol": 1.25}, {"member": "Ca_Al–N_O(0)", "note": "The N has 1 O at 1.60 Å, 3 Al at 1.87 to 1.93 Å and 1 Ca at 2.21 Å.", "r²SCAN": 4.15, "HSE06": 4.33, "PBEsol": 3.89}, {"member": "Cl_O–N_O(+2)", "note": "The N has 1 Cl at 1.80 Å and 4 Al at 1.98 to 2.23 Å. With the hole the far atoms feel only part of the charge that they do of a hole in the perfect crystal (55% in r²SCAN and 71% in HSE06). So some charge may have fallen towards that hole, or another final state may lie close by, and this shift is less sure.", "r²SCAN": 5.35, "HSE06": 5.71}, {"member": "Cl_O–N_O(0)", "note": "The N has 4 Al at 1.83 to 1.92 Å.", "r²SCAN": 0.6, "HSE06": 0.61, "PBEsol": 0.59}, {"member": "F_O–N_O(0)", "note": "The N has 4 Al at 1.83 to 1.88 Å.", "r²SCAN": 0.79, "HSE06": 0.79, "PBEsol": 0.76}, {"member": "Ga_Al–N_O(+3)", "note": "The N has 2 O at 1.49 to 1.51 Å and 3 Al at 2.09 to 2.28 Å.", "r²SCAN": 8.86, "HSE06": 9.0, "PBEsol": 8.45}, {"member": "Ga_Al–N_O(-1)", "note": "The N has 3 Al at 1.82 to 1.90 Å and 1 Ga at 1.83 Å.", "r²SCAN": 0.37, "HSE06": 0.37, "PBEsol": 0.37}, {"member": "Ge_Al–N_O(0)", "note": "The N has 1 Ge at 1.79 Å and 3 Al at 1.85 to 1.93 Å.", "r²SCAN": 1.5, "HSE06": 1.5, "PBEsol": 1.44}, {"member": "Hf_Al–N_O(0)", "note": "The N has 3 Al at 1.84 to 1.94 Å and 1 Hf at 2.01 Å.", "r²SCAN": 0.95, "HSE06": 0.95, "PBEsol": 0.91}, {"member": "Mg_Al–N_O(+2)", "note": "The N has 2 O at 1.49 to 1.50 Å, 2 Al at 2.09 to 2.20 Å and 1 Mg at 2.13 Å.", "r²SCAN": 8.25, "HSE06": 8.37, "PBEsol": 7.86}, {"member": "N_O(+3)", "note": "The N has 2 O at 1.49 to 1.51 Å and 3 Al at 2.09 to 2.27 Å.", "r²SCAN": 8.89, "HSE06": 9.03, "PBEsol": 8.48}, {"member": "N_O–Cu_i(0)", "note": "The N has 4 Al at 1.85 to 1.97 Å and 1 Cu at 1.92 Å.", "r²SCAN": 1.17, "HSE06": 1.16, "PBEsol": 1.16}, {"member": "N_O–H_i(0)", "note": "The N has 1 H at 1.02 Å and 4 Al at 1.88 to 2.03 Å.", "r²SCAN": 2.74, "HSE06": 2.7, "PBEsol": 2.55}, {"member": "N_O–N_O(0), its first N", "note": "The N has 1 N at 1.72 Å and 4 Al at 1.89 to 2.18 Å.", "r²SCAN": 3.0, "HSE06": 3.03, "PBEsol": 2.91}, {"member": "N_O–N_O(0), its second N", "note": "The N has 1 N at 1.72 Å and 3 Al at 1.82 to 1.96 Å.", "r²SCAN": 2.74, "HSE06": 2.78, "PBEsol": 2.65}, {"member": "N_O–Si_Al(-2)", "note": "The N has 1 Si at 1.69 Å and 3 Al at 1.88 to 1.96 Å.", "r²SCAN": 0.63, "HSE06": 0.63, "PBEsol": 0.58}, {"member": "N_O–Si_Al(0)", "note": "The N has 1 Si at 1.72 Å and 3 Al at 1.86 to 1.96 Å.", "r²SCAN": 1.24, "HSE06": 1.24, "PBEsol": 1.19}, {"member": "N_O–Y_Al(+1)", "note": "The N has 1 O at 1.57 Å, 3 Al at 1.89 to 1.94 Å and 1 Y at 2.19 Å.", "r²SCAN": 4.7, "HSE06": 4.86, "PBEsol": 4.45}, {"member": "N_O–Zr_Al(0)", "note": "The N has 3 Al at 1.84 to 1.94 Å and 1 Zr at 1.91 Å.", "r²SCAN": 0.96, "HSE06": 0.94, "PBEsol": 0.92}, {"member": "N_O–v_O(+1)", "note": "The N has 4 Al at 1.84 to 1.93 Å.", "r²SCAN": 1.54, "HSE06": 1.54, "PBEsol": 1.48}, {"member": "N_O–v_O(+3)", "note": "The N has 1 O at 1.56 Å and 2 Al at 1.80 Å.", "r²SCAN": 5.23, "HSE06": 5.26, "PBEsol": 5.0}, {"member": "N_O–v_O(-1)", "note": "The N has 4 Al at 1.82 to 1.88 Å.", "r²SCAN": 0.18, "HSE06": 0.18, "PBEsol": 0.17}, {"member": "N_i(+3)", "note": "The N has 3 O at 1.42 to 1.46 Å and 2 Al at 2.19 to 2.29 Å. In the search for starts, the same atoms had a lower state as another defect, so this one is metastable.", "r²SCAN": 11.71, "HSE06": 11.94, "PBEsol": 11.23}, {"member": "N_i(-1)", "note": "The N has 1 O at 1.50 Å and 3 Al at 1.84 to 1.90 Å.", "r²SCAN": 2.03, "HSE06": 2.09, "PBEsol": 1.95}], "agreement": {"margin": 0.1, "all methods": {"on_each_member's_sign": {"agree": 27, "disagree": 0}, "on_each_pair's_order": {"agree": 340, "disagree": 1, "too_close_to_tell": 10}}, "HSE06 against r²SCAN": {"on_each_member's_sign": {"agree": 27, "disagree": 0}, "on_each_pair's_order": {"agree": 342, "disagree": 1, "too_close_to_tell": 8}, "mean_difference": 0.0559, "mean_absolute_difference_as_percent_of_the_mean_size": 2.0, "mean_absolute_difference_in_changes_between_members_as_percent_of_their_mean_size": 2.9}, "PBEsol against r²SCAN": {"on_each_member's_sign": {"agree": 26, "disagree": 0}, "on_each_pair's_order": {"agree": 315, "disagree": 0, "too_close_to_tell": 10}, "mean_difference": -0.151, "mean_absolute_difference_as_percent_of_the_mean_size": 4.6, "mean_absolute_difference_in_changes_between_members_as_percent_of_their_mean_size": 5.0}}}]}